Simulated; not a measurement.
{"formula": "Ag3AuF12", "space_group": "P-1", "property": "plasma frequency and Fermi velocity", "method": {"name": "r²SCAN", "program": "The DFT code and BoltzTraP2 26.3.1", "known_error": "In our tests on 28 metals, its plasma frequencies missed the measured ones by 13% in the median and were mostly too high, most of all in the magnets Fe and FeSn, at 1.7 and 2.6 times the measured."}, "notes": ["BoltzTraP2 interpolated the bands from 1262 irreducible k-points. The sums over the Fermi surface are at 300 K, without spin–orbit coupling. The plasma frequency is Drude's, unscreened. All electrons are taken to have one mean free path λ, which isn't calculated. Correlations that make electrons heavier are left out.", "These are the figures of the magnetic order that is given, and can change much with that order.", "The remaining notes are on the crystal's structure and ground state.", "Without a U, r²SCAN can turn an insulating oxide or halide with moments into a metal.", "r²SCAN can give a metal moments that are too large, or that the real one lacks, and can choose the wrong order."], "caution": "Some of these results are doubtful; see the notes after them.", "structure": {"cell": {"a": 5.248, "b": 5.722, "c": 7.834, "alpha": 79.6, "beta": 85.96, "gamma": 87.26}, "sites": [["Ag", "1a", 0, 0, 0], ["Ag", "1b", 0, 0, 0.5], ["Ag", "1e", 0.5, 0.5, 0], ["Au", "1h", 0.5, 0.5, 0.5], ["F", "2i", 0.1063, 0.0031, 0.746], ["F", "2i", 0.1812, 0.6596, 0.0733], ["F", "2i", 0.2272, 0.3475, 0.4152], ["F", "2i", 0.3428, 0.1962, 0.0611], ["F", "2i", 0.2936, 0.5211, 0.7079], ["F", "2i", 0.3629, 0.8093, 0.4026]], "relaxed_in": "r²SCAN", "starting_structure": "a guess, made by putting other elements into another crystal's structure, and relaxing or resizing it with learned potentials"}, "values": {"plasma_frequency_eV": 0.41, "rms_fermi_velocity_1e5_m_per_s": 1.19, "resistivity_times_mean_free_path_1e-16_ohm_m2": 414, "lowest_plasma_frequency_eV": 0.29, "highest_plasma_frequency_eV": 0.55, "resistivity_times_mean_free_path_along_best_axis_1e-16_ohm_m2": 280, "resistivity_times_mean_free_path_along_worst_axis_1e-16_ohm_m2": 722, "spin_polarisation_of_current_percent": 59}, "ground_state": {"method": "r²SCAN", "program": "dft", "energy_above_hull_meV_per_atom": 0, "magnetic_order": "ferrimagnetic", "kind_of_order_is_decided_in_this_method": false}, "notes_on_the_results": {"notes": ["The plasma frequency is 0.55 eV at 3° from c, 0.36 at 20° from a and 0.29 at 19° from the normal to the ac plane, with a root mean square of 0.41.", "The resistivity times λ is 280 × 10⁻¹⁶ Ω m² at 8° from c, 437 at 14° from the normal to the bc plane and 722 at 10° from the normal to the ac plane, with a harmonic mean of 414.", "The mean plasma frequency is 0.37 eV for the spin of the positive moments and 0.19 eV for the spin of the negative moments, which add in squares. In these sums the two spins have 0.02 and 0.05 states per eV and atom, with root-mean-square velocities of 1.89 and 0.65 × 10⁵ m/s. With one relaxation time, the current's spin polarisation is 59%, in favour of the spin of the positive moments.", "In this method it has few carriers, whose number rests on a slight overlap of the bands, so these figures are only rough."]}, "run_times": {"this_property": ["r²SCAN single point with band energies, 7 runs (16 atoms, 420 k-points, spin-polarised): from 67 s (bands at 320 k-points) to 78 s (bands at 482 k-points) on 16 vCPUs (AMD EPYC), summing to 8.5 min.", "BoltzTraP2, band interpolation and Boltzmann transport, 3 runs (16 atoms, 5 bands): from 3 s (162 irreducible k-points) to 7 s (1,262 irreducible k-points) on 4 vCPUs (AMD EPYC), summing to 13 s.", "Together these used 2.3 vCPU-hours."]}}